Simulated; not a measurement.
{"series": "Clusters of 6 atoms on bare TiN(111), ending in Ti", "what_changes": "the metal", "about": "These values are gathered from the members' own records, and the series may have further members that aren't given here. A pair of members is compared in the methods that have both. The methods disagree on it if two put it in opposite orders, each by more than any stated margin, and it's otherwise too close to tell if one is within that margin. Signs are counted likewise. A percentage is null where the mean size is within the margin. Agreement between methods doesn't show that they're right.", "quantities": [{"quantity": "heaped less flat, for the whole cluster (positive if flat is lower), in eV", "methods_and_checks": ["Slab DFT in our DFT code, on the lowest flat and heaped clusters that a search with learned potentials and DFT found. Each semilocal method relaxed those, and any hybrid's or VASP's values are single points. A positive binding is a gain. One that breaks or much stretches a bond of the slab counts as reacted, and is used only where no other was found, or where most clusters react. A cluster is heaped if an atom sits on top of others, or stands over 1.2 Å above one and clearly further from the slab, so an upright one counts. Any other is called flat, and can be tilted, puckered or even three-dimensional. Either may be a saddle. This method missed our own marks against measurements. In r²SCAN+rVV10, dimers' binding on metals had a median error of 47% (0.09 eV; always guessing the measured median gives 34%), too strong in 6 of 14, with the right sign in 10 of 11 changes over 0.1 eV. Lone atoms' binding, nearly all on metals, had a median error of 26% (0.53 eV; always guessing the measured median gives 15%), too strong in 21 of 26, with the right sign in 48 of 62 changes over 0.1 eV. Whether the flat cluster of six is the lower gave the observed wetting in 50 of 59 pairs, and wrongly said 'wets' in 9 and 'does not wet' in 0, while guessing that metals alone are wetted gets 50. No nitride, silica or passivated face was among these. The search can miss a form's lowest cluster, and the slab, its mesh or a sheet's cell can be too small. A search of twice the effort from another seed, on 25 random pairs whose surface mostly stays intact, ended over 0.1 eV lower for 8 of 129 structures and as much higher for 1 (by at most 1.2 eV, or 11% of that one's binding against free atoms). It found 6 forms that the first hadn't, and missed 3. With a denser mesh (and a metal one layer thicker) or a wider sheet, the binding per atom of 12 clusters of four against free atoms moved by at most 0.09 eV (2%). Heaped less flat moved by at most 0.11 eV (10% of its mean size), but for one case whose new search missed the lowest heap, by 2.0 eV."], "members": [{"member": "Ag", "note": "Its own record lists doubts.", "PBEsol": 1.19, "r²SCAN+rVV10": 1.11, "RPBE": 0.89}, {"member": "Al", "note": "Its own record lists doubts.", "PBEsol": 1.15, "r²SCAN+rVV10": 1.16, "RPBE": 1.05}, {"member": "Au", "note": "Its own record lists doubts.", "PBEsol": 1.32, "r²SCAN+rVV10": 1.26, "RPBE": 0.94}, {"member": "Co", "note": "Its own record lists doubts.", "PBEsol": 1.72, "RPBE": 1.53}, {"member": "Cu", "note": "Its own record lists doubts.", "PBEsol": 1.27, "r²SCAN+rVV10": 1.13, "RPBE": 1.04}, {"member": "Fe", "note": "Its own record lists doubts.", "PBEsol": 0.43, "r²SCAN+rVV10": 0.23, "RPBE": 0.34}, {"member": "Ir", "note": "Its own record lists doubts.", "PBEsol": 3.83, "r²SCAN+rVV10": 4.03, "RPBE": 3.51}, {"member": "Mn", "note": "Its own record lists doubts.", "PBEsol": 1.12, "r²SCAN+rVV10": 1.26, "RPBE": 1.09}, {"member": "Mo", "note": "Its own record lists doubts.", "PBEsol": 0.99, "r²SCAN+rVV10": 0.98, "RPBE": 0.97}, {"member": "Nb", "note": "Its own record lists doubts.", "PBEsol": 0.23, "r²SCAN+rVV10": 0.26, "RPBE": 0.14}, {"member": "Ni", "note": "Its own record lists doubts.", "PBEsol": 1.99, "r²SCAN+rVV10": 1.87, "RPBE": 1.82}, {"member": "Pd", "note": "Its own record lists doubts.", "PBEsol": 2.75, "r²SCAN+rVV10": 2.74, "RPBE": 2.34}, {"member": "Pt", "note": "Its own record lists doubts.", "PBEsol": 2.73}, {"member": "Rh", "note": "Its own record lists doubts.", "PBEsol": 3.66, "r²SCAN+rVV10": 3.7, "RPBE": 3.3}, {"member": "Sb", "note": "Its own record lists doubts.", "PBEsol": 4.45, "r²SCAN+rVV10": 4.81, "RPBE": 4.17}, {"member": "Ta", "note": "Its own record lists doubts.", "PBEsol": -0.35, "r²SCAN+rVV10": -0.4, "RPBE": -0.42}, {"member": "Ti", "note": "Its own record lists doubts.", "PBEsol": 0.97, "r²SCAN+rVV10": 1.11, "RPBE": 0.84}, {"member": "W", "note": "Its own record lists doubts.", "PBEsol": 0.89, "r²SCAN+rVV10": 0.91, "RPBE": 0.89}, {"member": "Zn", "note": "Its own record lists doubts.", "PBEsol": 0.86, "r²SCAN+rVV10": 0.91, "RPBE": 0.71}], "agreement": {"margin": 0.05, "RPBE against PBEsol": {"on_each_member's_sign": {"agree": 18, "disagree": 0}, "on_each_pair's_order": {"agree": 136, "disagree": 4, "too_close_to_tell": 13}, "mean_difference": -0.184, "mean_absolute_difference_as_percent_of_the_mean_size": 11.4, "mean_absolute_difference_in_changes_between_members_as_percent_of_their_mean_size": 10.9}, "r²SCAN+rVV10 against PBEsol": {"on_each_member's_sign": {"agree": 17, "disagree": 0}, "on_each_pair's_order": {"agree": 122, "disagree": 2, "too_close_to_tell": 12}, "mean_difference": 0.0188, "mean_absolute_difference_as_percent_of_the_mean_size": 6.0, "mean_absolute_difference_in_changes_between_members_as_percent_of_their_mean_size": 10.5}}}, {"quantity": "binding per atom, against lone adatoms, in eV", "methods_and_checks": ["Slab DFT in our DFT code, on the lowest flat and heaped clusters that a search with learned potentials and DFT found. Each semilocal method relaxed those, and any hybrid's or VASP's values are single points. A positive binding is a gain. One that breaks or much stretches a bond of the slab counts as reacted, and is used only where no other was found, or where most clusters react. A cluster is heaped if an atom sits on top of others, or stands over 1.2 Å above one and clearly further from the slab, so an upright one counts. Any other is called flat, and can be tilted, puckered or even three-dimensional. Either may be a saddle. This method missed our own marks against measurements. In r²SCAN+rVV10, dimers' binding on metals had a median error of 47% (0.09 eV; always guessing the measured median gives 34%), too strong in 6 of 14, with the right sign in 10 of 11 changes over 0.1 eV. Lone atoms' binding, nearly all on metals, had a median error of 26% (0.53 eV; always guessing the measured median gives 15%), too strong in 21 of 26, with the right sign in 48 of 62 changes over 0.1 eV. Whether the flat cluster of six is the lower gave the observed wetting in 50 of 59 pairs, and wrongly said 'wets' in 9 and 'does not wet' in 0, while guessing that metals alone are wetted gets 50. No nitride, silica or passivated face was among these. The search can miss a form's lowest cluster, and the slab, its mesh or a sheet's cell can be too small. A search of twice the effort from another seed, on 25 random pairs whose surface mostly stays intact, ended over 0.1 eV lower for 8 of 129 structures and as much higher for 1 (by at most 1.2 eV, or 11% of that one's binding against free atoms). It found 6 forms that the first hadn't, and missed 3. With a denser mesh (and a metal one layer thicker) or a wider sheet, the binding per atom of 12 clusters of four against free atoms moved by at most 0.09 eV (2%). Heaped less flat moved by at most 0.11 eV (10% of its mean size), but for one case whose new search missed the lowest heap, by 2.0 eV."], "members": [{"member": "Ag", "note": "Its own record lists doubts.", "PBEsol": 0.17, "r²SCAN+rVV10": 0.2, "RPBE": 0.02}, {"member": "Al", "note": "Its own record lists doubts.", "PBEsol": 0.64, "r²SCAN+rVV10": 0.63, "RPBE": 0.58}, {"member": "Au", "note": "Its own record lists doubts.", "PBEsol": 0.1, "r²SCAN+rVV10": 0.12, "RPBE": -0.06}, {"member": "Co", "note": "Its own record lists doubts.", "PBEsol": 0.33, "r²SCAN+rVV10": 0.41, "RPBE": 0.26}, {"member": "Cu", "note": "Its own record lists doubts.", "PBEsol": 0.29, "r²SCAN+rVV10": 0.3, "RPBE": 0.17}, {"member": "Fe", "note": "Its own record lists doubts.", "PBEsol": 0.45, "r²SCAN+rVV10": 0.41, "RPBE": 0.33}, {"member": "Ir", "note": "Its own record lists doubts.", "PBEsol": 0.05, "r²SCAN+rVV10": 0.14, "RPBE": -0.09}, {"member": "Mn", "note": "Its own record lists doubts.", "PBEsol": 0.48, "r²SCAN+rVV10": 0.38, "RPBE": 0.32}, {"member": "Mo", "note": "Its own record lists doubts.", "PBEsol": 1.09, "r²SCAN+rVV10": 1.01, "RPBE": 0.96}, {"member": "Nb", "note": "Its own record lists doubts.", "PBEsol": 1.1, "r²SCAN+rVV10": 0.68, "RPBE": 0.81}, {"member": "Ni", "note": "Its own record lists doubts.", "PBEsol": 0.38, "r²SCAN+rVV10": 0.36, "RPBE": 0.27}, {"member": "Pd", "note": "Its own record lists doubts.", "PBEsol": 0.27, "r²SCAN+rVV10": 0.24, "RPBE": 0.14}, {"member": "Pt", "note": "Its own record lists doubts.", "PBEsol": 0.15, "r²SCAN+rVV10": 0.17, "RPBE": 0.02}, {"member": "Rh", "note": "Its own record lists doubts.", "PBEsol": 0.14, "r²SCAN+rVV10": 0.25, "RPBE": 0.05}, {"member": "Ru", "note": "Its own record lists doubts.", "PBEsol": 0.01, "r²SCAN+rVV10": 0.08, "RPBE": -0.09}, {"member": "Sb", "note": "Its own record lists doubts.", "PBEsol": -0.01, "r²SCAN+rVV10": -0.04, "RPBE": -0.08}, {"member": "Ta", "note": "Its own record lists doubts.", "PBEsol": 1.35, "r²SCAN+rVV10": 1.07, "RPBE": 1.13}, {"member": "Ti", "note": "Its own record lists doubts.", "PBEsol": 0.53, "r²SCAN+rVV10": 0.2, "RPBE": 0.35}, {"member": "W", "note": "Its own record lists doubts.", "PBEsol": 1.41, "r²SCAN+rVV10": 1.38, "RPBE": 1.3}, {"member": "Zn", "note": "Its own record lists doubts.", "PBEsol": 0.25, "r²SCAN+rVV10": 0.27, "RPBE": 0.14}], "agreement": {"margin": 0.04, "r²SCAN+rVV10 against PBEsol": {"on_each_member's_sign": {"agree": 18, "disagree": 0, "too_close_to_tell": 2}, "on_each_pair's_order": {"agree": 158, "disagree": 8, "too_close_to_tell": 24}, "mean_difference": -0.046, "mean_absolute_difference_as_percent_of_the_mean_size": 19.8, "mean_absolute_difference_in_changes_between_members_as_percent_of_their_mean_size": 30.1}, "RPBE against PBEsol": {"on_each_member's_sign": {"agree": 14, "disagree": 2, "too_close_to_tell": 4}, "on_each_pair's_order": {"agree": 171, "disagree": 0, "too_close_to_tell": 19}, "mean_difference": -0.133, "mean_absolute_difference_as_percent_of_the_mean_size": 28.8, "mean_absolute_difference_in_changes_between_members_as_percent_of_their_mean_size": 11.9}}}, {"quantity": "energy per atom over the bulk metal, in eV", "methods_and_checks": ["Slab DFT in our DFT code, on the lowest flat and heaped clusters that a search with learned potentials and DFT found. Each semilocal method relaxed those, and any hybrid's or VASP's values are single points. A positive binding is a gain. One that breaks or much stretches a bond of the slab counts as reacted, and is used only where no other was found, or where most clusters react. A cluster is heaped if an atom sits on top of others, or stands over 1.2 Å above one and clearly further from the slab, so an upright one counts. Any other is called flat, and can be tilted, puckered or even three-dimensional. Either may be a saddle. This method missed our own marks against measurements. In r²SCAN+rVV10, dimers' binding on metals had a median error of 47% (0.09 eV; always guessing the measured median gives 34%), too strong in 6 of 14, with the right sign in 10 of 11 changes over 0.1 eV. Lone atoms' binding, nearly all on metals, had a median error of 26% (0.53 eV; always guessing the measured median gives 15%), too strong in 21 of 26, with the right sign in 48 of 62 changes over 0.1 eV. Whether the flat cluster of six is the lower gave the observed wetting in 50 of 59 pairs, and wrongly said 'wets' in 9 and 'does not wet' in 0, while guessing that metals alone are wetted gets 50. No nitride, silica or passivated face was among these. The search can miss a form's lowest cluster, and the slab, its mesh or a sheet's cell can be too small. A search of twice the effort from another seed, on 25 random pairs whose surface mostly stays intact, ended over 0.1 eV lower for 8 of 129 structures and as much higher for 1 (by at most 1.2 eV, or 11% of that one's binding against free atoms). It found 6 forms that the first hadn't, and missed 3. With a denser mesh (and a metal one layer thicker) or a wider sheet, the binding per atom of 12 clusters of four against free atoms moved by at most 0.09 eV (2%). Heaped less flat moved by at most 0.11 eV (10% of its mean size), but for one case whose new search missed the lowest heap, by 2.0 eV."], "members": [{"member": "Ag", "note": "Its own record lists doubts.", "PBEsol": -0.35, "r²SCAN+rVV10": -0.25, "RPBE": -0.5}, {"member": "Al", "note": "Its own record lists doubts.", "PBEsol": -0.69, "r²SCAN+rVV10": -0.71, "RPBE": -0.65}, {"member": "Au", "note": "Its own record lists doubts.", "PBEsol": -0.89, "r²SCAN+rVV10": -0.84, "RPBE": -1.07}, {"member": "Co", "note": "Its own record lists doubts.", "PBEsol": 0.3, "r²SCAN+rVV10": 0.31, "RPBE": 0.13}, {"member": "Cu", "note": "Its own record lists doubts.", "PBEsol": -0.06, "r²SCAN+rVV10": 0.02, "RPBE": -0.23}, {"member": "Fe", "note": "Its own record lists doubts.", "PBEsol": 0.53, "r²SCAN+rVV10": 0.53, "RPBE": 0.31}, {"member": "Ir", "note": "Its own record lists doubts.", "PBEsol": -0.33, "r²SCAN+rVV10": -0.42, "RPBE": -0.61}, {"member": "Mo", "note": "Its own record lists doubts.", "PBEsol": 0.97, "r²SCAN+rVV10": 1.0, "RPBE": 0.77}, {"member": "Nb", "note": "Its own record lists doubts.", "PBEsol": 0.69, "r²SCAN+rVV10": 0.68, "RPBE": 0.56}, {"member": "Ni", "note": "Its own record lists doubts.", "PBEsol": -0.12, "r²SCAN+rVV10": -0.01, "RPBE": -0.29}, {"member": "Pd", "note": "Its own record lists doubts.", "PBEsol": -0.85, "r²SCAN+rVV10": -0.81, "RPBE": -1.04}, {"member": "Pt", "note": "Its own record lists doubts.", "PBEsol": -1.13, "r²SCAN+rVV10": -1.18, "RPBE": -1.36}, {"member": "Rh", "note": "Its own record lists doubts.", "PBEsol": -0.55, "r²SCAN+rVV10": -0.63, "RPBE": -0.81}, {"member": "Ru", "note": "Its own record lists doubts.", "PBEsol": 0.37, "r²SCAN+rVV10": 0.25, "RPBE": 0.08}, {"member": "Ta", "note": "Its own record lists doubts.", "PBEsol": 0.96, "r²SCAN+rVV10": 1.02, "RPBE": 0.81}, {"member": "Ti", "note": "Its own record lists doubts.", "PBEsol": 0.34, "r²SCAN+rVV10": 0.26, "RPBE": 0.27}, {"member": "W", "note": "Its own record lists doubts.", "PBEsol": 1.45, "r²SCAN+rVV10": 1.57, "RPBE": 1.27}, {"member": "Zn", "note": "Its own record lists doubts.", "PBEsol": -0.54, "r²SCAN+rVV10": -0.49, "RPBE": -0.61}], "agreement": {"margin": 0.04, "r²SCAN+rVV10 against PBEsol": {"on_each_member's_sign": {"agree": 16, "disagree": 0, "too_close_to_tell": 2}, "on_each_pair's_order": {"agree": 145, "disagree": 1, "too_close_to_tell": 7}, "mean_difference": 0.0111, "mean_absolute_difference_as_percent_of_the_mean_size": 9.9, "mean_absolute_difference_in_changes_between_members_as_percent_of_their_mean_size": 9.9}, "RPBE against PBEsol": {"on_each_member's_sign": {"agree": 18, "disagree": 0}, "on_each_pair's_order": {"agree": 141, "disagree": 2, "too_close_to_tell": 10}, "mean_difference": -0.171, "mean_absolute_difference_as_percent_of_the_mean_size": 28.3, "mean_absolute_difference_in_changes_between_members_as_percent_of_their_mean_size": 10.2}}}]}